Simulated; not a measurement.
{"formula": "TiMn6Si6", "space_group": "P6/mmm", "property": "Bader charges", "method": {"name": "r²SCAN, with Bader's analysis of the density", "program": "our DFT code", "known_error": "In our tests on over 100 crystals, our DFT code's and VASP's mean charges of an element differed by 0.01 e in the median, and by about 0.3 e at most, in perchlorates, where our DFT code's match a calculation with all the electrons."}, "notes": ["Sites are numbered by element in the order of the structure's list, and are given only where an element's atoms differ by 0.05 e or more.", "A Bader charge is not an oxidation state: in a salt it's usually smaller, and in an alloy it also counts how the atoms share the space.", "Our own script averages the atoms' charges, and gives any maximum of the density on a bond between two like atoms of a non-metal or metalloid to those atoms.", "Electrons between the atoms, as in an electride, count as an atom's unless the density has a maximum there.", "The remaining notes are on the crystal's structure and ground state.", "r²SCAN can give a metal moments that are too large, or that the real one lacks, and can choose the wrong order."], "structure": {"cell": {"a": 4.93, "c": 7.817}, "sites": [["Ti", "1a", 0, 0, 0], ["Mn", "6i", 0.5, 0, 0.249], ["Si", "2c", "1/3", "2/3", 0], ["Si", "2d", "1/3", "2/3", 0.5], ["Si", "2e", 0, 0, 0.3395]], "relaxed_in": "r²SCAN", "starting_structure": "a guess, made by putting other elements into a structure that a learned potential had relaxed, and scaling its cell"}, "values": {"mean_charges_e": {"Ti": 1.46, "Mn": 0.13, "Si": -0.38}, "charges_of_unlike_sites_e": {"Si1": -0.67, "Si2": -0.11, "Si3": -0.36}, "mean_basin_volumes_Å3": {"Ti": 10.3, "Mn": 10.8, "Si": 14.8}}, "ground_state": {"method": "r²SCAN", "program": "our DFT code", "energy_above_hull_meV_per_atom": 36, "magnetic_order": "antiferromagnetic"}, "run_times": {"this_property": ["Our DFT code, r²SCAN single point with Bader charges (26 atoms, 400 k-points, spin-polarised): 40 s on 16 vCPUs (AMD EPYC)."]}}